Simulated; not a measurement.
{"film": "amorphous In–Ga oxide (In:Ga = 2:1)", "defect": "one added F", "method": "Plane-wave PAW DFT in our DFT code, at the one k-point (¼, ¼, ¼) and at the film's own fixed lattice. r²SCAN found the structures, with the middle of a smooth cutoff at 330 eV in the searches and then at 540 eV. HSE06, DD-PBE0 and HISS are single points at those structures, at 510 eV. DD-PBE0 has 1/ε∞ = 0.259 of exact exchange, by the film's calculated ε∞, and HISS is a double range-separated hybrid. An even number of electrons was relaxed without spin, and then tested for a lower magnetic state in r²SCAN, but not in the hybrids. \"HSE06, relaxed\" is no single point, but has each structure converged again in HSE06. At each charge DFT relaxed starting structures about the site. Where a first round of those gave a form of the wanted sort, with an even number of electrons, a learned potential proposed more. The lowest form of that sort was taken, which needn't be the lowest in the cell. Where hops were searched, it then settled, step by step, into any lower minimum that it reaches with its charge kept, either over less than 0.2 eV or, if that minimum is no hop away, by a way no higher than its lowest hop. The film wasn't annealed about it. Only the ion F⁻ was searched, between the film's atoms or in the place of an O that it pushes out. The first starts lay within about 3.5 Å of the chosen O, and were followed wherever they relaxed to. A hop moves the defect by over 1.5 Å, or changes which anions are bonded to each other. It keeps its charge all the way, and in r²SCAN has a barrier back of at least 0.15 eV. Ways on which the charge leaves for a band weren't aimed at, and don't count. A move of under 2.5 Å counts only if the ion both loses a metal and gains one. Changing places with an O was hardly searched. A hop may only cross the void that it's in, and leaving that can take several times as much, so the lowest doesn't show how mobile it is. A hop's barrier is r²SCAN's highest saddle over the start, with no zero-point energy or correction for images. Where it has several, those within 0.1 eV of that one were tested too, and some lower ones, as where its prefactor is large. Its rate adds the waiting time over any of them that lengthens the wait by a quarter or more in some method. An untested one may still be the slowest. A rate is along that one way, and counts no time in any minimum but the start. A hop's end may fall further. A single hop may be undone, so these aren't the activation energies of diffusion. Rates are from harmonic transition-state theory with quantum modes and no thermal expansion, times Skodje and Truhlar's tunnelling factor for a parabolic barrier. A prefactor is one saddle's rate divided by exp(−barrier/kT), so it includes the zero-point energy, which the barrier leaves out. Every method's rate has r²SCAN's prefactor, in which any other mode within 15 cm⁻¹ of zero counts as 15. A hop is a site's lowest of its sort in r²SCAN, even where the defect would sooner ionise. A site has no value where none of that sort was converged, and may have none where its search suggests a lower one, so those that have one needn't be typical. Nor has it one in a method in which the hop is shallow, with a filled level at its start or a counted saddle over the conduction edge or within 0.3 eV of it. Of a site's hops that end with the same sort of bonds among anions, only the lowest counts, and none does where a lower way was left unjoined. Two sites that lead to one form and hop count once. Each quantity is over the sites that have it in all the methods shown, if there are at least four, and a method that lacks over a fifth of its sites isn't shown. Any groups are by the metals about the defect's anion at the start.", "film's_making": "The film is modelled by 8 cubic, periodic and stoichiometric cells of 180 atoms, with no surface and no hydrogen of their own. A learned potential cooled each from a melt, at 10 K/ps from 1,900 to 700 K, at no pressure. r²SCAN relaxed the cells to zero pressure, though a cube keeps a shear stress of about 1 GPa, and aged them: it put a vacancy (neutral, and +2) or a proton at each O, or a hydride beside each metal atom, relaxed, undid that and relaxed again, and kept any form that was over 0.04 eV lower with no O–O or metal–metal bond. A wider search can still find lower ones. A sputtered or ALD film isn't made so, and its structure may differ.", "known_errors": {"hops": "At 14 sites of seven such defects in two compositions, r²SCAN's search was repeated with about twice the starts and paths. Two, of F and Cl in an O's place, found lower starts and hadn't ended. Of the others' 14 lowest barriers, eight stayed within 0.05 eV, and six fell, by 3 to 23%, so a lower hop is often missed. Converged again in cells four times as large, in r²SCAN at the lower cutoff, 13 barriers moved by 0.06 eV (root mean square; 4% of their mean), and one of them by about 20%. Another, which moves 26 atoms, didn't converge there. At the same structures, 94 r²SCAN barriers, none of them O₂'s, differed in VASP by 0.05 eV (root mean square; 4% of their mean), and the oxide ion's by 9%. Against the RPA at the same structures, 131 barriers of F, Cl, N₂ and the oxide ion differed by 8% in r²SCAN, 4% in HSE06, 5% in DD-PBE0 and 14% in HISS (root mean squares, over their mean of 1.3 eV). These defects' prefactors weren't tested, and nor was the harmonic approximation."}, "lab_check": {"hops": "We know of no measured barrier or rate that is surely this defect's, so these values are unchecked."}, "density_g/cm³": 6.44, "sites": "16 in 8 cells, each an O that was chosen at random, apart from its cell's others", "of_which_are_in_a_lower_form_of_their_cell,_to_which_the_defect_led,_and_needn't_be_typical": 1, "sites_at_which_a_hop_was_found,_by_charge": {"−1": 16}, "the barrier of the lowest hop found at charge −1 (F moves to another place), in eV": {"sites": 14, "mean": {"r²SCAN": 1.08, "HSE06": 1.09, "DD-PBE0": 1.09, "HISS": 1.14, "HSE06, relaxed": 1.09}, "standard_deviation": {"r²SCAN": 0.58, "HSE06": 0.62, "DD-PBE0": 0.62, "HISS": 0.7, "HSE06, relaxed": 0.62}, "least": {"r²SCAN": 0.29, "HSE06": 0.1, "DD-PBE0": 0.09, "HSE06, relaxed": 0.13}, "most": {"r²SCAN": 2.26, "HSE06": 2.3, "DD-PBE0": 2.31, "HISS": 2.41, "HSE06, relaxed": 2.27}, "HSE06's_mean_by_the_metals": {"In2Ga": "1.33 at 6 sites", "In3": "1.25 at 5 sites", "InGa": "0.33 at 3 sites"}}, "log10 of the rate per second of the lowest hop found at charge −1 (F moves to another place), at 100 °C": {"sites": 14, "mean": {"r²SCAN": -1.9, "HSE06": -1.9, "DD-PBE0": -2.0, "HISS": -2.7, "HSE06, relaxed": -1.9}, "standard_deviation": {"r²SCAN": 7.6, "HSE06": 8.1, "DD-PBE0": 8.1, "HISS": 9.0, "HSE06, relaxed": 8.0}, "note": "At 1 of the 16 sites the hop is too fast for the theory in some method, and the mean takes its formula's rate all the same, up to kT/h."}, "log10 of the rate per second of the lowest hop found at charge −1 (F moves to another place), at 250 °C": {"sites": 14, "mean": {"r²SCAN": 2.3, "HSE06": 2.3, "DD-PBE0": 2.3, "HISS": 1.8, "HSE06, relaxed": 2.3}, "standard_deviation": {"r²SCAN": 5.4, "HSE06": 5.7, "DD-PBE0": 5.8, "HISS": 6.4, "HSE06, relaxed": 5.7}, "note": "At 1 of the 16 sites the hop is too fast for the theory in some method, and the mean takes its formula's rate all the same, up to kT/h."}, "log10 of the rate per second of the lowest hop found at charge −1 (F moves to another place), at 400 °C": {"sites": 14, "mean": {"r²SCAN": 4.7, "HSE06": 4.6, "DD-PBE0": 4.6, "HISS": 4.2, "HSE06, relaxed": 4.6}, "standard_deviation": {"r²SCAN": 4.1, "HSE06": 4.4, "DD-PBE0": 4.4, "HISS": 4.9, "HSE06, relaxed": 4.4}, "note": "At 1 of the 16 sites the hop is too fast for the theory in some method, and the mean takes its formula's rate all the same, up to kT/h."}}